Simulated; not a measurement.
{"formula": "Fe6GaGe", "space_group": "P4/mmm", "property": "magnetocrystalline anisotropy and orbital moments", "method": {"name": "r²SCAN with spin–orbit coupling, in the projected form, by second variation, summed by tetrahedra, without the spins' canting", "program": "dft", "known_error": "On 20 ferromagnetic metals in our tests, given their measured structures and orders, it had the measured easy direction for 16 and the anisotropy constant within a factor of two for 10, but another order can reverse its sign. r²SCAN has no unique form for spins that can tilt. On 60 random magnets with small cells, in the DFT code but with smearing, older PAW data and coarser k-meshes, the spin–orbit part in its multicollinear form, which we trust less, differed from the projected form's by a median of 21%, and had the other sign for 6."}, "notes": ["The anisotropy field is 2K/M, the magnetic hardness is √(K/μ₀M²), and the bound on the energy product is for a coercivity as large as that field.", "The anisotropy is for 0 K, and includes the dipolar energy. We haven't tested the orbital moments against measurements.", "An element's sites are numbered as they come in the structure.", "The remaining notes are on the crystal's structure and ground state.", "r²SCAN can give a metal moments that are too large, or that the real one lacks, and can choose the wrong order."], "caution": "The crystal's structure or ground state is in some doubt; see the notes after the results.", "structure": {"cell": {"a": 3.649, "c": 7.276}, "sites": [["Fe", "1a", 0, 0, 0], ["Fe", "1b", 0, 0, 0.5], ["Fe", "4i", 0, 0.5, 0.2503], ["Ga", "1c", 0.5, 0.5, 0], ["Ge", "1d", 0.5, 0.5, 0.5]], "relaxed_in": "r²SCAN", "starting_structure": "a guess, made by putting other elements into another crystal's structure, and relaxing or resizing it with learned potentials"}, "values": {"anisotropy_constant_MJ_per_m3": 0.14, "anisotropy_energy_meV_per_magnetic_atom": 0.014, "easy_axis": "c", "direction_is_clear_of_the_k_point_error": true, "anisotropy_field_T": 0.19, "magnetic_hardness_parameter": 0.23, "bound_on_the_energy_product_kJ_per_m3": 244, "spin_magnetisation_T": 1.78, "orbital_moments_μB": {"spins along c": {"Fe1": 0.05, "Fe2": 0.051, "Fe3": 0.056}, "spins along a": {"Fe1": 0.056, "Fe2": 0.056, "Fe3": 0.053}}}, "ground_state": {"method": "r²SCAN", "program": "dft", "energy_above_hull_meV_per_atom": 0, "magnetic_order": "ferromagnetic"}, "notes_on_the_results": {"notes": ["Spin–orbit coupling is added to the collinear state by second variation. In r²SCAN the spin moments within atomic spheres are Fe1 2.66, Fe2 2.60, Fe3 2.63, Ga −0.17, Ge −0.17 μB.", "The easy axis is c. Spins at right angles to it, along a, cost 0.0138 meV per magnetic atom more, so K = 0.137 MJ/m³, to within about 0.033 from the k-points and how they are summed.", "In meV per magnetic atom, the energy along a less that along c is made of +0.0127 from spin–orbit coupling in second variation with smearing, +0.0009 from removing the smearing and +0.0002 from the dipolar fields between the atoms (without a sample's shape). Half the change in each element's spin–orbit energy is Fe +0.0107, Ga −0.0003, Ge +0.0019. That splits what two elements cause together equally between them, and would add up to the first part if second order were exact.", "Orbital moments are means over a site's atoms, projected on orthogonalised (Löwdin) atomic orbitals, in second variation, and positive where parallel to the atom's spin.", "The dipolar part is summed over the spin density of the run without spin–orbit coupling. It leaves out each atom's field on itself, taking an atom to be all the points that lie nearest to it.", "In its projected form, r²SCAN sees the spin density only along the direction that is being tested, so a tilt of the spins away from that direction has no exchange field. Symmetry lets the spins cant when they lie along some of these directions. The projected form leaves out the energy of that canting, which can exceed the whole anisotropy, and reverse its sign.", "The finest k-mesh has 3,456 points. The directions' energies are summed on it by tetrahedra, which have no smearing but converge more slowly with the k-mesh. The density, the spin and orbital moments and the elements' shares have a Gaussian smearing of 0.1 eV. The PAW data and the cutoff, of 561 eV, are the defaults of the DFT code.", "The remaining notes are on the crystal's structure and ground state.", "Learned potentials relaxed some other structures of this formula and put them higher, and DFT didn't calculate them, so one may still be lower."]}, "run_times": {"this_property": ["r²SCAN single point (8 atoms, 432 k-points, spin-polarised): 22 s on 4 vCPUs (Intel Xeon).", "NumPy and SciPy, dipolar sum over the spin density: 6 s on 4 vCPUs (Intel Xeon).", "r²SCAN single point with force-theorem magnetic anisotropy, continued from the converged state (8 atoms, 432 k-points, 3,456-point k-mesh for the non-self-consistent bands, spin-polarised): 3.2 min on 4 vCPUs (Intel Xeon).", "Together these used 15 vCPU-minutes."]}}